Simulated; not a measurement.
{"title": "Diffusion of Nb through Ni₂Si, as an interstitial", "series": ["Guests in Ni₂Si, between the sites", "Nb in silicides, between the sites"], "method": "Plane-wave PAW DFT in our DFT code, in a neutral periodic cell of the ideal crystal, of fixed size, at 0 K, with no zero-point energy or spin–orbit coupling. The learned potential PET-OMat-S 1.0 proposed starting structures, and gives none of the values. r²SCAN relaxed them with quicker settings: a 2×2×2 k-mesh, a smearing of 0.2 eV, coarser grids, larger cores for a host's late metals, and plane waves that fade out around 390 eV. r²SCAN's energies are single points at those structures, on a 7×7×6 mesh (interpolated from a coarser one) with that cutoff at 510 eV and a search for lower electronic and magnetic states, and are extrapolated from a smearing of 0.1 eV to none. PBEsol, RPBE and optB86b-vdW gave single points on the coarse mesh, with spin only where r²SCAN has moments and with those structures stretched to each one's own lattice, and take r²SCAN's correction for the mesh.", "search": "The potential found 36 forms and tried 163 paths between them. r²SCAN then made 31 relaxations, screened the saddles that could matter by single points, and made 20 climbing-image elastic bands, from bent starts. No saddle's vibrations were calculated. The search lets the guest push out a host atom that stays near, but adds no other defect to the ideal crystal. This is diffusion through the perfect lattice, while in a real film grain boundaries are often much faster.", "definitions": "The migration barrier is the highest saddle of the lowest path found on which the guest can travel without end, over the defect's lowest form. The highest saddle over the guest's own element is the solution energy plus the barrier. The guest comes from body-centred cubic Nb. A relaxation volume is by how much the defect would swell the crystal at a fixed shape (which the bulk modulus also assumes), and directions are on the conventional cell's three axes.", "known_errors": "Interstitials' barriers in compounds haven't been checked against measurements. In tests, a final mesh 1.6 times as dense moved 9 barriers by 0.01 eV on average (0.4% of their size, and 0.03 eV at most), and 21 vacancies' formation energies by 0.03 eV on average (1.4% of their size, and 0.13 eV at most). Cells of twice the size moved 14 barriers by 0.09 eV on average (3.0% of their size, and 0.39 eV at most), and 12 vacancies' formation energies by 0.07 eV on average (2.3% of their size, and 0.29 eV at most). VASP in our DFT code's place moved 7 barriers by 0.01 eV on average (0.3% of their size, and 0.02 eV at most), and 4 vacancies' formation energies by 0.01 eV on average (0.3% of their size, and 0.02 eV at most). The search can miss a lower path or form. Of 53 routes that a test searched again, twice as hard and with other potentials, 4 ended with a saddle or a resting form over 0.1 eV lower, and 2 with one that much higher, by up to 23% of the barrier. ", "doubts": ["Some of these results are doubtful; see the notes after them."], "host": {"name": "Ni₂Si", "structure": "Co₂Si type", "space_group": "Pnma (62)", "r²SCAN lattice constants, Å": [4.93, 3.698, 7.01], "r²SCAN bulk modulus, GPa": 219, "supercell": "96 sites, at least 10.19 Å from their images", "formation energy, eV per atom": {"r²SCAN": -0.53, "PBEsol": -0.62, "RPBE": -0.51, "optB86b-vdW": -0.54}, "r²SCAN mean Bader charges, e": {"Ni": -0.28, "Si": 0.56}, "r²SCAN chemical potentials, in eV from the pure elements'": {"Ni-rich": {"Ni": 0.0, "Si": -1.58}, "Si-rich": {"Ni": -0.79, "Si": 0.0}}}, "values": {"migration barrier, eV": {"r²SCAN": 1.68, "PBEsol": 1.61, "RPBE": 1.57, "optB86b-vdW": 1.54}, "solution energy, eV": {"r²SCAN": 3.71, "PBEsol": 3.88, "RPBE": 3.18, "optB86b-vdW": 3.46}, "highest saddle over the guest's own element, eV": {"r²SCAN": 5.39, "PBEsol": 5.49, "RPBE": 4.75, "optB86b-vdW": 5.0}, "directions": "That barrier is for travel along [0 1 0] or any equivalent.", "migration barrier in all three dimensions, eV": {"r²SCAN": 2.4, "PBEsol": 2.26, "RPBE": 2.18, "optB86b-vdW": 2.22}, "agreement": "r²SCAN, PBEsol, RPBE and optB86b-vdW put the migration barrier from 1.54 to 1.68 eV, a spread of 8% of r²SCAN's value."}, "rates": {"about": "Each is log₁₀ of a rate in s⁻¹, as ν exp(−E/kT) with that functional's energy. ν is 1.7 THz, the frequency in a sine-shaped well of the limiting hop's r²SCAN height, length and mass. That leaves out the entropy and the number of equivalent hops, which can add two or more decades, and an error of 0.1 eV is 0.75 decades at 400 °C.", "one interstitial's passages over the highest saddle": {"100 °C": {"r²SCAN": -10.4, "PBEsol": -9.5, "RPBE": -9.0, "optB86b-vdW": -8.6}, "400 °C": {"r²SCAN": -0.3, "PBEsol": 0.2, "RPBE": 0.5, "optB86b-vdW": 0.7}, "800 °C": {"r²SCAN": 4.3, "PBEsol": 4.7, "RPBE": 4.8, "optB86b-vdW": 5.0}}}, "the lowest form, in r²SCAN": {"form": "The guest is on a site of Ni, 0.18 Å from its centre. Empty or shared site: Ni (3.3 Å from the guest). An atom of Ni (2.6 Å from the guest) lies off the sites, 2.08 Å from an atom of Si. An atom of Ni (3.9 Å from the guest) lies off the sites, 2.05 Å from an atom of Si.", "guest's nearest atoms' distances, Å": {"Si": [2.52, 2.56, 2.64, 2.64, 2.67], "Ni": [2.65, 2.66, 2.66, 2.66, 2.67, 2.7, 2.73, 2.75, 2.82, 3.12]}, "guest's Bader charge, e": 1.19, "guest's Bader volume, Å³": 12.3, "guest's moment, μB": 0.0, "relaxation volume, Å³": 27.3, "atoms around the guest (x y z from it, Å)": "Si 1.58 1.91 -0.45; Si 1.55 -1.93 -0.64; Si -1.29 1.83 1.39; Si -1.26 -1.90 1.33; Ni 0.46 -0.79 -2.48; Ni -1.64 -1.85 -0.98; Ni -2.55 -0.02 0.76; Ni -1.64 1.90 -0.90; Si -1.36 0.18 -2.29; Ni -0.68 -0.05 2.58; Ni 2.56 -0.04 0.87; Ni 1.05 -1.85 1.70; Ni 1.04 1.79 1.80; Ni 2.32 0.12 -1.60; Ni 0.44 1.76 -2.54; Si 1.54 -0.04 3.04"}, "the highest saddle, in r²SCAN": {"on a hop in which": "an atom of Ni moves 0.98 Å, an atom of Ni moves 0.98 Å, the guest moves 0.96 Å, an atom of Ni moves 0.82 Å and an atom of Ni moves 0.82 Å", "guest's nearest atoms' distances, Å": {"Ni": [2.31, 2.31, 2.58, 2.58, 2.89, 2.89, 2.92, 2.92], "Si": [2.41, 2.41, 3.0, 3.0]}, "guest's Bader charge, e": 1.03, "guest's Bader volume, Å³": 12.8, "guest's moment, μB": 0.0, "relaxation volume, Å³": 30.0, "atoms around the guest (x y z from it, Å)": "Ni -1.69 1.37 0.78; Ni 1.69 -1.37 -0.78; Si 1.97 1.12 0.81; Si -1.97 -1.12 -0.81; Ni -0.24 1.18 -2.28; Ni 0.24 -1.18 2.28; Ni 2.27 0.95 -1.51; Ni -2.27 -0.95 1.51; Ni 0.88 2.75 -0.42; Ni -0.88 -2.76 0.42; Si -0.84 0.80 2.76; Si 0.84 -0.80 -2.76; Ni 2.67 -0.92 1.45; Ni -2.67 0.92 -1.45; Si -1.37 2.80 -0.90; Si 1.37 -2.80 0.90; Ni 0.19 2.74 2.00; Ni -0.19 -2.74 -2.00"}, "path": {"about": "Energies here are r²SCAN's with the quicker settings, over form A, which is the lowest with the final ones. These hops can be repeated without end, and each round advances the guest by 1.85 Å along [0 1 0] on average.", "forms": {"A": {"energy, eV": 0.0, "form": "The guest is on a site of Ni, 0.18 Å from its centre. Empty or shared site: Ni (3.3 Å from the guest). An atom of Ni (2.6 Å from the guest) lies off the sites, 2.08 Å from an atom of Si. An atom of Ni (3.9 Å from the guest) lies off the sites, 2.05 Å from an atom of Si."}, "B": {"energy, eV": 0.42, "form": "The guest is on a site of Ni, 0.33 Å from its centre. Empty or shared site: Ni (2.3 Å from the guest). An atom of Ni (2.5 Å from the guest) lies off the sites, 2.1 Å from an atom of Si. An atom of Ni (2.7 Å from the guest) lies off the sites, 2.21 Å from an atom of Ni."}, "C": {"energy, eV": 0.94, "form": "The guest is on a site of Ni, 0.07 Å from its centre. Empty or shared site: Ni (2.7 Å from the guest). An atom of Ni (2.8 Å from the guest) lies off the sites, 2.06 Å from an atom of Si. An atom of Ni (2.8 Å from the guest) lies off the sites, 2.06 Å from an atom of Si."}, "D": {"energy, eV": 1.54, "form": "The guest lies off the sites, 0.87 Å from the nearest. Empty or shared sites: Ni (0.9 Å from the guest), Ni (3.4 Å from the guest). An atom of Ni (2.3 Å from the guest) lies off the sites, 2.09 Å from an atom of Si. An atom of Ni (4.0 Å from the guest) lies off the sites, 2.08 Å from an atom of Si."}}, "hops": [{"from": "B", "to": "C", "in which": "an atom of Ni moves 1.68 Å, an atom of Ni moves 1.17 Å and an atom of Ni moves 1.06 Å", "top, eV": 1.03}, {"from": "C", "to": "B", "in which": "an atom of Ni moves 1.68 Å, an atom of Ni moves 1.17 Å and an atom of Ni moves 1.06 Å", "top, eV": 1.03}, {"from": "B", "to": "D", "in which": "an atom of Ni moves 1.78 Å, an atom of Ni moves 1.46 Å and the guest moves 1.14 Å", "top, eV": 1.58}, {"from": "D", "to": "D", "in which": "an atom of Ni moves 0.98 Å, an atom of Ni moves 0.98 Å, the guest moves 0.96 Å, an atom of Ni moves 0.82 Å and an atom of Ni moves 0.82 Å", "top, eV": 1.7}, {"from": "D", "to": "B", "in which": "an atom of Ni moves 1.78 Å, an atom of Ni moves 1.46 Å and the guest moves 1.14 Å", "top, eV": 1.58}]}, "notes_on_the_results": {"doubts": ["With the lowest interstitial the whole cell distorts (its far half by 0.10 Å), so that energy may depend much on the cell's size.", "With the highest saddle the whole cell distorts (its far half by 0.10 Å), so that energy may depend much on the cell's size."]}, "run_times": ["r²SCAN relaxation of the perfect supercell, in our DFT code (96 atoms): 31 s on 16 vCPUs (AMD EPYC).", "r²SCAN single points at the full cutoff, on the fine mesh with a search for lower electronic states, and on the coarse mesh, in our DFT code, 7 runs (96 to 97 atoms): 29 to 41 s each on one H100.", "single points in PBEsol, RPBE, optB86b-vdW, in our DFT code, 2 runs (96 to 97 atoms): 16 to 28 s each on one H100.", "relaxations of a reference crystal or molecule in each functional, in our DFT code, 8 runs (1 to 12 atoms): 6 to 52 s each on 8 vCPUs (AMD EPYC).", "a search for forms and paths with the learned potential PET-OMat-S 1.0, which only proposes structures (97 atoms): 2,659 s on 8 vCPUs (Intel Xeon).", "a stretch of the search for the lowest path, which is many r²SCAN relaxations and elastic bands, in our DFT code (97 atoms): 557 s on one H100."]}